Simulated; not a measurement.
{"formula": "LaPt2GaAl", "space_group": "P4/nmm", "property": "Bader charges", "method": {"name": "r²SCAN, with Bader's analysis of the density", "program": "our DFT code", "known_error": "In our tests on over 100 crystals, our DFT code's and VASP's mean charges of an element differed by 0.01 e in the median, and by about 0.3 e at most, in perchlorates, where our DFT code's match a calculation with all the electrons."}, "notes": ["Sites are numbered by element in the order of the structure's list, and are given only where an element's atoms differ by 0.05 e or more.", "A Bader charge is not an oxidation state: in a salt it's usually smaller, and in an alloy it also counts how the atoms share the space.", "Our own script averages the atoms' charges, and gives any maximum of the density on a bond between two like atoms of a non-metal or metalloid to those atoms.", "Electrons between the atoms, as in an electride, count as an atom's unless the density has a maximum there.", "The values leave out spin–orbit coupling."], "values": {"mean_charges_e": {"La": 1.65, "Pt": -1.93, "Ga": 0.41, "Al": 1.8}, "charges_of_unlike_sites_e": {"Pt1": -0.99, "Pt2": -2.86}, "mean_basin_volumes_Å3": {"La": 21.1, "Pt": 27.4, "Ga": 13.9, "Al": 7.5}}, "structure": {"origin_choice": 2, "cell": {"a": 4.288, "c": 10.583}, "sites": [["La", "2c", 0.25, 0.25, 0.2492], ["Pt", "2a", 0.75, 0.25, 0], ["Pt", "2c", 0.25, 0.25, 0.6302], ["Ga", "2c", 0.25, 0.25, 0.8706], ["Al", "2b", 0.75, 0.25, 0.5]], "relaxed_in": "r²SCAN", "starting_structure": "a guess, made by putting other elements into another crystal's structure, and relaxing or resizing it with learned potentials"}, "ground_state": {"method": "r²SCAN", "program": "our DFT code", "energy_above_hull_meV_per_atom": 6, "magnetic_order": "none"}, "run_times": {"this_property": ["Our DFT code, r²SCAN single point with Bader charges (10 atoms, 432 k-points): 30 s on 4 vCPUs (AMD EPYC)."]}}